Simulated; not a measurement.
{"formula": "La4ScTe7", "space_group": "Cm", "property": "orbital make-up of the electronic states", "method": {"name": "r²SCAN+rVV10, with Löwdin's projections of the states", "program": "our DFT code", "known_error": "In our tests on 61 crystals, our DFT code and VASP agreed within 0.05 eV on a centre and 1 point on a share nine times in ten, but another choice of orbitals often changes a share by 10 to 60% of itself, and typically moves a centre by 0.1 eV, or by 0.3 for an early metal's d and 0.7 for a metal's p."}, "notes": ["Our DFT code projects the states on free atoms' orbitals, made orthogonal by Löwdin's method, and our own script averages over energy, so counts and shares are approximate.", "A shell's centre is the mean energy of the middle 80% of its filled states, over all its element's atoms, and its marks are the means around their 10% and 90% points. Its count includes its share of the bonds, so a formally empty shell has one too.", "Energies are from the Fermi level, and states are counted down to −12 eV, or −17 for La 5d, Sc 3d, Te 5s and Te 5p. A shell may have gaps between its marks, so its centre is a mean and needn't be a level. Weight in a distant band can pull a mark far out, and the centre too.", "Densities of states are of both spins, and are converged to about 5%, except beside narrow peaks and in dips. Those at the Fermi level are averaged over about 0.1 eV, so beside a steep edge they take in its tail.", "The rest of the states lies in shells that aren't named, such as most elements' outer s, or in no orbital, as between the atoms. Most metals' empty p shells aren't projected on, so their neighbours' counts and shares take in part of that weight.", "The d shells of La and Sc are wide enough to take in part of the neighbours' states, so their weight in the filled states and at the Fermi level can be too high.", "The f shell of La is empty in the free atom, so its count is mixed in from other states, and its weight in the filled states and at the Fermi level depends much on the projection.", "These states are calculated without spin–orbit coupling, which would split Te 5p."], "structure": {"cell": {"a": 14.734, "b": 4.395, "c": 13.106, "beta": 104.93}, "sites": [["La", "2a", 0, 0, 0], ["La", "2a", 0.0993, 0, 0.4521], ["La", "2a", 0.3058, 0, 0.2199], ["La", "2a", 0.6996, 0, 0.8188], ["Sc", "2a", 0.8715, 0, 0.5799], ["Te", "2a", 0.0298, 0, 0.7682], ["Te", "2a", 0.2714, 0, 0.6625], ["Te", "2a", 0.3375, 0, 0.9653], ["Te", "2a", 0.4564, 0, 0.4891], ["Te", "2a", 0.6617, 0, 0.0655], ["Te", "2a", 0.728, 0, 0.3739], ["Te", "2a", 0.9646, 0, 0.2258]], "relaxed_in": "r²SCAN+rVV10", "starting_structure": "a guess, made by putting other elements into a known structure and scaling its cell"}, "values": {"filled_shells": {"La 5d": {"electrons_per_atom": 1.9, "centre_eV": null, "lower_mark_eV": null, "upper_mark_eV": -1.5}, "La 4f": {"electrons_per_atom": 0.2, "centre_eV": -2.51, "lower_mark_eV": -4.7, "upper_mark_eV": -1.1}, "Sc 3d": {"electrons_per_atom": 1.7, "centre_eV": -3.13, "lower_mark_eV": null, "upper_mark_eV": -0.5}, "Te 5s": {"electrons_per_atom": 1.7, "centre_eV": -11.65, "lower_mark_eV": -12.2, "upper_mark_eV": -11.2}, "Te 5p": {"electrons_per_atom": 4.5, "centre_eV": -3.29, "lower_mark_eV": -4.6, "upper_mark_eV": -2.1}}, "states_at_the_fermi_level_per_eV_per_atom": 0.19, "mean_states_per_eV_per_atom_in_ranges_from_the_fermi_level": {"−1.5 to 0 eV": 0.069, "−0.3 to 0 eV": 0.17, "0 to 0.3 eV": 0.38, "0 to 1.5 eV": 2.63}, "shares_at_the_fermi_level_percent": {"La 5d": 55, "Sc 3d": 23, "La 4f": 9, "Te 5p": 7, "the rest": 5}, "states_at_the_fermi_level_per_eV_per_atom_of_its_element": {"La 5d": 0.31, "La 4f": 0.053, "Sc 3d": 0.52, "Te 5s": 0.001, "Te 5p": 0.023}}, "ground_state": {"method": "r²SCAN+rVV10", "program": "our DFT code", "energy_above_hull_meV_per_atom": 46, "magnetic_order": "none"}, "notes_on_the_results": {"notes": ["Part of La 5d lies far down, among the s bands, which pull its lower mark down to −9.6 eV, and can pull its centre too, which comes out at −3.73 eV, so neither is given as a value.", "Part of Sc 3d lies far down, among the s bands, which pull its lower mark down to −7.2 eV, so that isn't given as a value.", "Within 1.5 eV of the Fermi level the density of states, per eV and atom and averaged over about 0.1 eV, is highest (8.23) at +1.30 eV. Unaveraged, it is under 0.002, as in a gap or a very light band, from about −1.18 to −0.83 eV.", "The remaining notes are on the crystal's structure and ground state.", "The ground state's Fermi level lies about 0.8 eV above a gap of about 0.4 eV, with 1 electron between them for every 12 atoms."]}, "run_times": {"this_property": ["Our DFT code, r²SCAN+rVV10 single point with density of states (12 atoms, 243 k-points, 1,536-point k-mesh for the density of states): 5.5 min on 16 vCPUs (Intel Xeon)."]}}